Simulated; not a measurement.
{"formula": "CuCo4AlSe8", "space_group": "F-43m", "property": "infrared spectrum", "method": {"name": "r²SCAN, from the harmonic vibrations at Γ and the Born charges", "program": "dft", "known_error": "In our tests of r²SCAN on 200 measured infrared and Raman lines of 41 crystals, half of the frequencies were within 1.6% and nine in ten within 7%, soft ones worst, but no intensity was compared with a measurement."}, "notes": ["By symmetry, the optical modes are 3A1 + 3E, seen in Raman spectra alone; 7T2, seen in both Raman and infrared spectra; and 3T1, seen in neither.", "Only a few kinds of bond are examined in naming a mode's motion, so it may also stretch others.", "The lines are at their harmonic, transverse frequencies. Stability away from Γ wasn't calculated. Intensities are areas, averaged over directions and for a mole of the formula as it's written. A relative one has the largest as 100, and is null where symmetry forbids the line. Only the main shares of the kinetic energy are given.", "The remaining notes are on the crystal's structure and ground state.", "r²SCAN puts Cu's and Ag's filled d levels too high, so such a compound's gap is typically 0.6 to 1.1 eV too narrow, and can close."], "values": {"infrared_active_lines": 7, "strongest_line_cm-1": 354, "its_intensity_km_per_mol": 769, "total_intensity_km_per_mol": 847, "highest_polar_longitudinal_frequency_cm-1": 358, "lines": [{"frequency_cm-1": 111, "symmetry": "T2", "relative_intensity": 2, "raman_active": true, "kinetic_energy": "Cu 64%, Se 31%"}, {"frequency_cm-1": 116, "symmetry": "T1", "relative_intensity": null, "raman_active": false, "kinetic_energy": "Se 72%, Co 28%"}, {"frequency_cm-1": 136, "symmetry": "T2", "relative_intensity": 0, "raman_active": true, "kinetic_energy": "Se 72%"}, {"frequency_cm-1": 153, "symmetry": "T1", "relative_intensity": null, "raman_active": false, "kinetic_energy": "Se 98%"}, {"frequency_cm-1": 165, "symmetry": "E", "relative_intensity": null, "raman_active": true, "kinetic_energy": "Se 100%"}, {"frequency_cm-1": 185, "symmetry": "T2", "relative_intensity": 4, "raman_active": true, "kinetic_energy": "Se 64%, Cu 24%"}, {"frequency_cm-1": 189, "symmetry": "E", "relative_intensity": null, "raman_active": true, "kinetic_energy": "Se 83%, Co 17%"}, {"frequency_cm-1": 214, "symmetry": "T2", "relative_intensity": 3, "raman_active": true, "kinetic_energy": "Se 94%"}, {"frequency_cm-1": 233, "symmetry": "A1", "relative_intensity": null, "raman_active": true, "kinetic_energy": "Se 100%"}, {"frequency_cm-1": 249, "symmetry": "A1", "relative_intensity": null, "raman_active": true, "kinetic_energy": "Se 100%"}, {"frequency_cm-1": 265, "symmetry": "E", "relative_intensity": null, "raman_active": true, "kinetic_energy": "Co 83%, Se 17%", "motion": "stretches Co–Se"}, {"frequency_cm-1": 270, "symmetry": "T1", "relative_intensity": null, "raman_active": false, "kinetic_energy": "Co 70%, Se 30%", "motion": "stretches Co–Se"}, {"frequency_cm-1": 286, "symmetry": "T2", "relative_intensity": 1, "raman_active": true, "kinetic_energy": "Co 74%, Se 26%", "motion": "stretches Co–Se"}, {"frequency_cm-1": 300, "symmetry": "A1", "relative_intensity": null, "raman_active": true, "kinetic_energy": "Co 100%", "motion": "stretches Co–Se"}, {"frequency_cm-1": 300, "symmetry": "T2", "relative_intensity": 0, "raman_active": true, "kinetic_energy": "Co 69%, Se 28%", "motion": "stretches Co–Se"}, {"frequency_cm-1": 354, "symmetry": "T2", "relative_intensity": 100, "raman_active": true, "kinetic_energy": "Al 76%, Se 19%", "motion": "stretches Al–Se"}]}, "structure": {"cell": {"a": 10.072}, "sites": [["Cu", "4a", 0, 0, 0], ["Co", "16e", 0.6278, 0.6278, 0.6278], ["Al", "4c", 0.25, 0.25, 0.25], ["Se", "16e", 0.3876, 0.3876, 0.3876], ["Se", "16e", 0.8614, 0.8614, 0.8614]], "relaxed_in": "r²SCAN", "starting_structure": "a guess, made by putting other elements into a structure that a learned potential had relaxed, and scaling its cell"}, "ground_state": {"method": "r²SCAN", "program": "dft", "energy_above_hull_meV_per_atom": 16, "magnetic_order": "none"}, "notes_on_the_results": {"notes": ["The Born charges, as means over directions and each element's atoms, are 0.17 for Cu, 0.13 for Co, 2.34 for Al and −0.38 for Se. A line's dipole needn't follow from the mean Born charges, since their principal values run from −0.18 to 0.75 for Co and from −1.40 to 0.76 for Se. A flat surface's strongest phonon polariton, at which the permittivity is −1, lies at 358 cm⁻¹."]}, "run_times": {"this_property": ["r²SCAN DFPT Γ-point phonons, permittivity and Born charges with their ground state (14 atoms, 5×5×5 k-mesh, further k-points of its own for the field's response): 94 s on 16 vCPUs (Intel Xeon)."]}}